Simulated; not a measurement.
{"formula": "MgNb2O4", "space_group": "Pbcm", "property": "orbital make-up of the electronic states", "method": {"name": "r²SCAN, with Löwdin's projections of the states", "program": "our DFT code", "known_error": "In our tests on 61 crystals, our DFT code and VASP agreed within 0.05 eV on a centre and 1 point on a share nine times in ten, but another choice of orbitals often changes a share by 10 to 60% of itself, and typically moves a centre by 0.1 eV, or by 0.3 for an early metal's d and 0.7 for a metal's p."}, "notes": ["Our DFT code projects the states on free atoms' orbitals, made orthogonal by Löwdin's method, and our own script averages over energy, so counts and shares are approximate.", "A shell's centre is the mean energy of the middle 80% of its filled states, over all its element's atoms, and its marks are the means around their 10% and 90% points. Its count includes its share of the bonds, so a formally empty shell has one too.", "What a shell has below the lowest energy that is counted, as in the 2s bands of N, O and F, is left out, so its count can be short.", "Energies are from the valence-band top, and states are counted down to −12 eV. A shell may have gaps between its marks, so its centre is a mean and needn't be a level. Weight in a distant band can pull a mark far out, and the centre too.", "The shares of the highest filled and the lowest empty state are means over any states that are degenerate with them. Those within 0.3 eV can differ, since a flatter band nearby can outweigh that state.", "The rest of the states lies in shells that aren't named, such as most elements' outer s, or in no orbital, as between the atoms. Most metals' empty p shells aren't projected on, so their neighbours' counts and shares take in part of that weight.", "The remaining notes are on the crystal's structure and ground state.", "The crystal lies 37 meV per atom above another structure of this formula, one from our own calculations in space group Pnnm.", "The gap in r²SCAN is typically 20 to 30% too narrow, by our tests."], "structure": {"cell": {"a": 4.997, "b": 11.007, "c": 5.773}, "sites": [["Mg", "4d", 0.1876, 0.0034, 0.25], ["Nb", "4c", 0.344, 0.25, 0], ["Nb", "4d", 0.1603, 0.7443, 0.25], ["O", "4d", 0.477, 0.866, 0.25], ["O", "4d", 0.4948, 0.1298, 0.25], ["O", "8e", 0.0082, 0.1267, 0.5032]], "relaxed_in": "r²SCAN", "starting_structure": "a guess, made by putting other elements into another crystal's structure, and relaxing or resizing it with learned potentials"}, "values": {"filled_shells": {"Nb 4d": {"electrons_per_atom": 3.3, "centre_eV": -3.85, "lower_mark_eV": -7.6, "upper_mark_eV": -0.9}, "O 2p": {"electrons_per_atom": 5.0, "centre_eV": -5.68, "lower_mark_eV": -7.5, "upper_mark_eV": -4.1}}, "shares_within_0.3_eV_of_the_valence_band_top_percent": {"Nb 4d": 61, "O 2p": 34, "the rest": 5}, "shares_within_0.3_eV_of_the_conduction_band_bottom_percent": {"Nb 4d": 64, "O 2p": 20, "the rest": 16}, "shares_of_the_highest_filled_state_percent": {"Nb 4d": 59, "O 2p": 37, "the rest": 4}, "shares_of_the_lowest_empty_state_percent": {"Nb 4d": 62, "O 2p": 17, "the rest": 21}}, "ground_state": {"method": "r²SCAN", "program": "our DFT code", "energy_above_hull_meV_per_atom": 37, "magnetic_order": "none"}, "run_times": {"this_property": ["Our DFT code, r²SCAN single point with density of states (28 atoms, 75 k-points, 550-point k-mesh for the density of states): 30 s on 16 vCPUs (AMD EPYC)."]}}